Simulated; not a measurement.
{"formula": "Lu3RuO7", "space_group": "Amm2", "property": "a calculation that gave no result", "of": {"calculation": "the dielectric response"}, "method": {"name": "the dielectric response, for the crystal as relaxed in r²SCAN", "program": "dft"}, "notes": ["Perturbation theory here doesn't take r²SCAN with spin. So this calculation moves atoms for the vibrations and the Born charges, and takes the electronic permittivity from HSE06, or failing that from PBEsol. It also repeats the whole in PBEsol, for comparison.", "The remaining notes are on the crystal's structure and ground state.", "r²SCAN can choose the wrong magnetic order, or give one to a crystal that really has none."], "caution": "The crystal's structure or ground state is in some doubt; see the notes after the results.", "structure": {"cell": {"a": 7.199, "b": 10.224, "c": 7.316}, "sites": [["Lu", "4c", 0.2469, 0, 0], ["Lu", "4d", 0, 0.2225, 0.3291], ["Lu", "4e", 0.5, 0.2314, 0.752], ["Ru", "4c", 0.2514, 0, 0.5438], ["O", "2a", 0, 0, 0.4568], ["O", "2b", 0.5, 0, 0.6416], ["O", "4d", 0, 0.1356, 0.0605], ["O", "4e", 0.5, 0.1334, 0.0199], ["O", "8f", 0.2132, 0.1288, 0.7417], ["O", "8f", 0.2904, 0.1333, 0.3675]], "relaxed_in": "r²SCAN", "starting_structure": "a guess, made by putting other elements into another crystal's structure, and relaxing or resizing it with learned potentials"}, "ground_state": {"method": "r²SCAN", "program": "dft", "energy_above_hull_meV_per_atom": 0, "magnetic_order": "antiferromagnetic"}, "notes_on_the_results": {"notes": ["It was stopped before it finished.", "The remaining notes are on the crystal's structure and ground state.", "The crystal's relaxation began in space group Cmcm with 22 atoms in the primitive cell, and didn't keep that symmetry.", "The pattern of the opposed spins is in doubt, since the order that was lowest in rougher runs seems to lack a change of structure by which the ground state gained.", "Without a U, the gap in r²SCAN of a compound with moments on an open d shell can be several times too narrow.", "The ground state leaves out spin–orbit coupling, which is strong on Ru, and can change or remove the moments, and with them the order and any gap."]}, "run_times": {"this_calculation": ["r²SCAN finite-difference Γ-point phonons with their ground state, unfinished (44 atoms, 45 k-points, spin-polarised): 5.0 h on 16 vCPUs (AMD EPYC)."]}}